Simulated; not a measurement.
{"title": "Bi (adatom) + Sb (top layer) → Bi (top layer) + Sb (adatom), on GaSb(110)", "sort": "incorporation of an adatom", "process": "epitaxy on GaSb from the vapour, or its doping, pretreatment or contamination", "equation": "Bi (adatom) + Sb (top layer) → Bi (top layer) + Sb (adatom)", "surface": "GaSb(110): unreconstructed, and the face of cleavage rather than the usual one of growth. It is clean.", "series": [{"series": "incorporation of an adatom, as the dopant changes (its sublattice: anion sites; crystal: GaSb; face: (110); cover: none)", "what_changes": "the dopant", "here": "Bi"}, {"series": "incorporation of an adatom, as the crystal changes (dopant: Bi; its sublattice: anion sites; face: (110); cover: none)", "what_changes": "the crystal", "here": "GaSb"}], "method": {"slab": "The slab has 5 atomic layers, and was built at the bulk's r²SCAN+rVV10 lattice constants. Its lowest layer is held, as is the underside's ending of H. The top's reconstruction and cover were chosen, and weren't tested against others. For this record DFT relaxed all but the 24 held atoms of the slab's 73 (BiGa₃₀Sb₃₀H₁₂), in a periodic cell of 12.95 by 12.21 Å at 90° (1.58 nm²) that is 25 Å high.", "dft": "Plane-wave PAW DFT in our DFT code, with a cutoff of 510 eV (around which the plane waves fade out), a 2×2 mesh of k-points shifted from Γ by 0.5 and 0.5 of a step, Gaussian smearing of 0.02 eV and a dipole correction. Structures were converged on r²SCAN+rVV10's own forces, to 0.03 eV/Å unless a doubt says otherwise, by our optimiser, in which a learned potential only chooses the next point. Each energy is then a single point with a search for lower electronic states, magnetic ones included. The values in HSE06-D3(BJ), rev-vdW-DF2 and RPBE are such single points on r²SCAN+rVV10's structures, and not those methods' own minima or saddles. RPBE has no dispersion term, so can put a state that dispersion binds, as it does a large adsorbed molecule, far too high.", "search": "Where a state's sites or forms were searched, that was done with the potential PET-MAD (PET-MAD-S 1.6, learned from r²SCAN without spin), with D3(BJ) added. DFT relaxed the lowest few, and its lowest is given, passing over any that were seen to have split or swapped atoms. A lower form may exist."}, "known_errors": ["This sort of energy hasn't been checked against measurements.", "On our structures, mostly of non-metals, VASP's single points repeated 133 of r²SCAN+rVV10's barriers to 0.008 eV on average (1% of their mean size), and 159 reaction energies to 0.012 eV (1%). A finer k-mesh moved such values by under 0.01 eV on average (under 1%), and by 0.17 eV at most.", "Energies are electronic ones, extrapolated to no smearing, with no zero-point, thermal or entropy terms and no spin–orbit coupling. They hold for this slab and coverage, and the slab's size wasn't varied for this case."], "values": [{"quantity": "incorporation energy", "definition": "The change in energy as an adatom of Bi and one Sb atom of the top layer swap roles, which is negative where that is favoured. Each adatom is in the lowest place that was found near the site, other than those in which it enters the lattice, which can be lower. No path between the two was calculated.", "eV": {"r²SCAN+rVV10": 0.25, "HSE06-D3(BJ)": 0.24, "rev-vdW-DF2": 0.19, "RPBE": 0.21}, "agreement": "The slab's 3 methods with dispersion agree on the sign, and span 0.06 eV, or 24% of r²SCAN+rVV10's value. RPBE, without dispersion, has the same sign as r²SCAN+rVV10."}], "states": {"about": "All of these are r²SCAN+rVV10's, unless a key names another method. An atom's number is its place in the cell, and a bonded neighbour is any atom within about 1.3 times the sum of the covalent radii, which at a saddle can be a mere contact. Atoms' moments are Hirshfeld's. A slab's gap and edges are those of the whole thin slab at its k-points, surface states and underside included, so they aren't the material's own. Those points omit Γ, so they can overstate even the slab's gap, and serve only to compare states. The dipole is the whole cell's, and is positive where its positive end is on top.", "each": [{"state": "Bi as an adatom", "formula": "BiGa₃₀Sb₃₀H₁₂", "forms_relaxed_by_dft": 4, "bonded_neighbours_Å": {"Bi73": "Ga7 2.93, Ga8 2.93, Sb10 3.16, Sb4 3.35", "Sb4": "Ga16 2.65, Ga8 2.68, Ga7 2.68, Bi73 3.35"}, "bader_charges_e": {"Bi73": 0.06, "Sb4": -0.31}, "moments_muB": {"cell": 1.0, "Bi73": 0.61}, "gap_eV": {"r²SCAN+rVV10": 0.76, "HSE06-D3(BJ)": 1.01}, "band_edges_from_the_vacuum_eV": {"r²SCAN+rVV10": {"highest_filled": -4.84, "lowest_empty": -4.08}, "HSE06-D3(BJ)": {"highest_filled": -4.95, "lowest_empty": -3.94}}, "dipole_e_Å": 0.06, "positions_Å": "Sb4 2.16 4.15 16.28; Ga7 0.11 5.82 15.83; Ga8 4.20 5.82 15.83; Sb10 2.16 10.31 16.14; Ga16 2.16 3.02 13.88; Bi73 2.16 7.35 17.26"}, {"state": "Bi in the top layer, and the Sb atom that it displaced as an adatom nearby", "formula": "BiGa₃₀Sb₃₀H₁₂", "forms_relaxed_by_dft": 8, "bonded_neighbours_Å": {"Sb73": "Ga8 2.81, Ga9 2.86, Sb11 3.03, Sb5 3.40", "Bi4": "Ga7 2.72, Ga8 2.77, Ga16 2.78"}, "bader_charges_e": {"Sb73": -0.07, "Bi4": -0.13}, "moments_muB": {"cell": 1.0, "Sb73": 0.56, "Sb5": 0.12}, "gap_eV": {"r²SCAN+rVV10": 0.66, "HSE06-D3(BJ)": 0.93}, "band_edges_from_the_vacuum_eV": {"r²SCAN+rVV10": {"highest_filled": -4.89, "lowest_empty": -4.24}, "HSE06-D3(BJ)": {"highest_filled": -5.01, "lowest_empty": -4.08}}, "dipole_e_Å": 0.07, "positions_Å": "Bi4 2.27 4.44 16.50; Sb5 6.48 4.17 16.28; Ga7 -0.02 5.63 15.67; Ga8 4.52 5.95 15.89; Ga9 8.48 5.89 15.84; Sb11 6.48 10.27 16.08; Ga16 2.19 3.08 14.08; Sb73 6.50 7.45 17.19"}]}, "run_times": ["relaxations with the learned potential PET-MAD and D3(BJ), 2 runs (73 atoms): 84 to 101 s each on 8 vCPUs (AMD EPYC).", "r²SCAN+rVV10 relaxation in our DFT code, with the learned potential PET-MAD choosing the steps, 12 runs (73 atoms): 272 to 1,460 s each on 16 vCPUs (AMD EPYC, Intel Xeon).", "r²SCAN+rVV10 single point in our DFT code, with a search for lower electronic states, 12 runs (73 atoms): 219 to 609 s each on 16 vCPUs (AMD EPYC, Intel Xeon).", "rev-vdW-DF2 single point in our DFT code, with a search for lower electronic states, 2 runs (73 atoms): 128 to 165 s each on 16 vCPUs (AMD EPYC, Intel Xeon).", "RPBE single point in our DFT code, with a search for lower electronic states, 2 runs (73 atoms): 194 to 326 s each on 16 vCPUs (Intel Xeon).", "HSE06-D3(BJ) single point in our DFT code, with a search for lower electronic states, 2 runs (73 atoms): 24 to 25 s each on one H100."]}